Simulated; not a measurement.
{"material": "P6₃/mmc Sm(0001) on C2/m AlNbO₄(001)", "family": "metals on semiconductors and insulators", "design": {"substrate": "AlNbO4", "film": "Sm", "fit": 1}, "method": "One abrupt interface between two stoichiometric slabs in vacuum, at 0 K, with the film strained to the substrate. Indices are on the axes of each space group's standard setting. Each crystal was relaxed beforehand in r²SCAN+rVV10 in VASP. The learned potential PET-MAD ranked its faces and endings, and with D3 chose the arrangement, and but for magnetic metals and some other magnets set the film's thinning and inner displacements and each slab's far face, which DFT holds as they are. r²SCAN+rVV10 in our DFT code (PAW, 480 eV, dipole correction) relaxed up to 6 Å on each side of the interface, and the same atoms of each slab alone, for up to three pairs of endings. The values are those of the pair with the highest work of separation less the cost of its two cuts, which is the potential's less what the bare slabs gain in DFT. Band edges are those of the unstrained bulk crystals in HSE06, plus any spin–orbit shift from r²SCAN in VASP, lined up by the atoms' potentials in each slab's middle, and followed to the interface along any field there.", "check_against_measurements": {"summary": "The barriers were compared with published measurements on 249 pairs, whatever face was measured and with a pair's two barriers related by its measured gap, and were 0.45 eV off for electrons and 0.53 for holes (root mean square), with the largest misses on wide gaps. Their differences between two substrates under one metal beat predicting none, though for electrons only narrowly without the gaps of over 5 eV, but those between two metals on one substrate didn't: they were 0.44 eV off against 0.38, though 70% of those measured at 0.2 eV or more had the right sign. The works were compared with those of 62 pairs, mostly from liquid drops on ceramics or glass and then raised by 28% (the median by which the solid metals' calculated surface energies exceed their liquids' measured surface tensions), and were 0.76 J/m² too high on average, most of all on nitrides, SiC and diamond, and their differences were worse than predicting none (1.04 against 0.54 J/m²). The dipole is unchecked. Where two metals' barriers were calculated to differ by 0.65 eV or more, the measured difference was typically a third of that, so a ranking of metals is the calculation's, and may not hold in real contacts. The 25 electron barriers that were calculated at 0.6 eV or less, with 1.5 eV or more for holes, were 0.5 eV too low on average. About a fifth of the library was added after this comparison: most of its magnets, ordered alloys and semimetals, every crystal of over 24 atoms, and those with Pr, Nd or a noble gas. Eleven electron barriers with those metals, seven of them Cr's, were then 0.77 eV off, or 0.43 without Cr on BN, which was 2.2 eV too low. Three more were stopped unfinished.", "properties": {"electron barrier": {"bar": "missed, with an error in a change of substrate of 0.63 eV, against a bar of 0.40 and 1.31 for predicting no change", "least_change_taken_as_resolved": "0.65 eV"}, "hole barrier": {"bar": "missed, with an error in a change of substrate of 0.80 eV, against a bar of 0.40 and 1.71 for predicting no change", "least_change_taken_as_resolved": "0.8 eV"}}, "failed": {"a barrier's change between two metals on one substrate": "an error of 0.44 eV, against a bar of 0.40 and 0.38 for predicting no change", "work of separation": "an error in a change of 1.04 J/m², against a bar of 0.45 and 0.54 for predicting no change"}}, "known_limit": "Against measurements of liquid metals on crystals with a gap, this method's works of separation did worse than predicting no change. They are those of ideal, clean faces, and can be many times the measured ones, above all on diamond, SiC and nitrides. Where our DFT code holds a lanthanide's 4f shell in the core, it uses pslibrary's PAW files with an added f projector. That projector was set by agreement with VASP, so a repeat in VASP isn't wholly independent. Our DFT code often warns that a k-mesh, which is shifted off Γ, lacks the crystal's symmetry. For 107 bulk crystals with that warning, the HSE06 gaps were within 0.1 eV of VASP's. Its effect on the slabs is untested.", "warnings": ["The 4f electrons of Sm are held in the core, as for a trivalent atom, by pslibrary's PAW files with an added f projector that was set by agreement with VASP.", "Nothing tests how far the two crystals would react in time, or whether this interface could be grown. Other faces, endings or oxygen contents can give very different values."], "caution": "Some of these results are doubtful; see the notes after them.", "substrate": {"formula": "AlNbO4", "space_group": "C2/m", "lattice_lengths_A": [12.107, 3.755, 6.469], "face": "(001)", "cells_in_the_ending": 1, "outer_planes_before_relaxing": "AlO₂, NbO at 0.5 Å, O at 2.1 Å, O at 2.4 Å", "on_the_relaxed_bare_face": "each element's outermost atom lies at a depth of 0.0 Å for O, 0.4 Å for Al and 0.6 Å for Nb", "hse06_gap_eV": 5.12, "r2scan_rvv10_gap_without_spin_orbit_coupling_eV": 4.04, "spin_orbit_coupling_included": true, "bare_ionisation_energy_eV": 8.36, "bare_electron_affinity_eV": 3.25}, "film": {"formula": "Sm", "space_group": "P6_3/mmc", "lattice_lengths_A": [3.631, 3.631, 11.685], "face": "(0001)", "cells_in_the_ending": 1, "outer_planes_before_relaxing": "Sm, Sm at 2.9 Å", "note": "The lattice lengths are the unstrained crystal's, and the bare levels the strained film's.", "bare_work_function_eV": 3.34}, "fit": "4 cells of Sm(0001) on 2 of AlNbO₄(001), with [11-20] along [010], in 45.5 Å² and 88 atoms; the film is strained by +3.4% and −3.8% in the plane and +0.1% along its normal", "values": {"electron_barrier_eV": 0.31, "hole_barrier_eV": 4.81, "work_of_separation_J_per_m2": 1.55, "shortest_distance_across_A": 2.34, "interface_dipole_eV": -0.21}, "standard_errors": {"electron_barrier_eV": 0.2, "hole_barrier_eV": 0.2, "interface_dipole_eV": 0.2}, "definitions": {"electron_barrier_eV": "The substrate's conduction edge less the Fermi level.", "hole_barrier_eV": "The Fermi level less the substrate's valence edge.", "work_of_separation_J_per_m2": "The energy to part the interface into two relaxed slabs, with the film still strained.", "shortest_distance_across_A": "The shortest distance between an atom of the substrate and one of the film.", "interface_dipole_eV": "How far joining raises the film's levels against the substrate's, from where a common vacuum level puts them.", "standard_errors": "Rough allowances for tied endings, a field in a slab, charge in r²SCAN's bands or a semimetal's gap on the k-mesh. They aren't statistical, and leave out the method's own error."}, "search": ["the learned potential PET-MAD, with D3's dispersion, relaxed 32 placings, and has a work of separation of 1.63 J/m² for this one", "AlNbO₄ ends, before relaxing and in one cell of its face, in AlO₂, NbO at 0.5 Å, O at 2.1 Å, O at 2.4 Å", "Sm ends, before relaxing and in one cell of its face, in Sm, Sm at 2.9 Å", "the potential has no spin, and was given Y in place of Sm"], "other_endings": [], "bonding": "shortest distance across 2.34 Å (Sm–O, the film's atom first); contacts within 1.17 times their covalent radii and 0.7 Å of both atoms' shortest: Sm–O 15.4 per nm² at 2.34–2.66 Å, Sm–Al 2.2 per nm² at 3.12 Å", "structure": {"cell_A": [[3.755, 0.0, 0.0], [0.0, 12.107, 0.0], [0.0, 0.0, 40.96]], "symbols": "O O Al O Nb O O Nb O Al O O O O Al O Nb O O Nb O Al O O O O Al O Nb O O Nb O Al O O O O Al O Nb O O Nb O Al O O O O Al O Nb O O Nb O Al O O O O Al O Nb O O Nb O Al O O Sm Sm Sm Sm Sm Sm Sm Sm Sm Sm Sm Sm Sm Sm Sm Sm", "substrate_atoms": 72, "positions_from_the_learned_potential_A": [[1.88, 2.04, 6.65], [0.0, 4.27, 6.78], [1.88, 3.84, 7.03], [1.88, 5.83, 6.91], [1.88, 0.3, 7.3], [1.88, 3.74, 8.82], [1.88, 0.44, 9.09], [1.87, 3.88, 10.6], [3.75, 4.41, 10.8], [1.88, 0.29, 10.94], [1.88, 6.0, 11.16], [1.88, 2.11, 11.19], [1.88, 4.05, 12.89], [1.88, 0.17, 12.92], [1.88, 5.88, 13.13], [0.0, 1.76, 13.3], [1.88, 2.28, 13.5], [1.88, 5.72, 14.95], [1.88, 2.42, 15.29], [1.88, 5.86, 16.74], [1.88, 0.33, 16.95], [1.88, 2.27, 17.12], [0.0, 1.92, 17.33], [1.88, 4.1, 17.36], [1.87, 6.03, 19.15], [1.88, 2.16, 19.08], [3.75, 1.82, 19.23], [3.75, 3.76, 19.47], [1.87, 4.26, 19.69], [3.75, 1.63, 21.07], [1.87, 4.24, 21.52], [3.74, 1.78, 22.82], [1.86, 1.86, 23.53], [1.86, 4.34, 23.33], [3.74, 3.74, 23.49], [3.74, 12.07, 23.79], [3.75, 8.1, 6.65], [1.88, 10.33, 6.78], [0.0, 9.89, 7.03], [0.0, 11.88, 6.91], [3.75, 6.36, 7.3], [3.75, 9.79, 8.82], [3.75, 6.49, 9.09], [3.75, 9.94, 10.6], [1.88, 10.46, 10.8], [3.75, 6.34, 10.94], [0.0, 12.05, 11.16], [3.75, 8.17, 11.19], [0.0, 10.1, 12.89], [0.0, 6.23, 12.92], [0.0, 11.93, 13.13], [1.88, 7.81, 13.3], [3.75, 8.34, 13.5], [0.0, 11.77, 14.95], [0.0, 8.48, 15.29], [0.0, 11.92, 16.74], [0.0, 6.39, 16.95], [3.75, 8.32, 17.12], [1.88, 7.97, 17.33], [0.0, 10.15, 17.36], [3.75, 12.1, 19.04], [0.0, 8.21, 19.1], [1.88, 7.86, 19.31], [1.88, 9.81, 19.44], [3.75, 10.33, 19.57], [1.89, 7.82, 21.21], [3.75, 10.52, 21.39], [1.85, 7.96, 23.02], [3.74, 8.57, 23.44], [3.74, 10.41, 23.11], [1.87, 10.17, 23.65], [1.83, 6.12, 23.63], [3.74, 11.18, 34.31], [3.74, 9.05, 31.52], [1.83, 10.0, 28.6], [3.66, 8.96, 25.87], [1.86, 2.1, 34.31], [1.86, 12.07, 31.52], [3.72, 0.84, 28.36], [1.86, 0.06, 25.1], [3.74, 5.12, 34.31], [3.74, 2.99, 31.52], [1.85, 3.93, 28.69], [3.73, 3.37, 25.82], [1.86, 8.15, 34.31], [1.86, 6.02, 31.52], [3.75, 6.99, 28.68], [1.85, 6.14, 25.92]], "relaxed_positions_A": [[1.88, 2.04, 6.65], [0.0, 4.27, 6.78], [1.88, 3.84, 7.03], [1.88, 5.83, 6.91], [1.88, 0.3, 7.3], [1.88, 3.74, 8.82], [1.88, 0.44, 9.09], [1.87, 3.88, 10.6], [3.75, 4.41, 10.8], [1.88, 0.29, 10.94], [1.88, 6.0, 11.16], [1.88, 2.11, 11.19], [1.88, 4.05, 12.89], [1.88, 0.17, 12.92], [1.88, 5.88, 13.13], [0.0, 1.76, 13.3], [1.88, 2.28, 13.5], [1.88, 5.72, 14.95], [1.88, 2.42, 15.29], [1.88, 5.86, 16.74], [1.88, 0.33, 16.95], [1.88, 2.27, 17.12], [0.0, 1.92, 17.33], [1.88, 4.1, 17.36], [1.88, 6.02, 19.1], [1.88, 2.16, 19.07], [3.75, 1.8, 19.27], [3.75, 3.74, 19.45], [1.88, 4.25, 19.69], [3.75, 1.65, 21.09], [1.87, 4.28, 21.5], [3.74, 1.91, 22.87], [1.87, 2.21, 23.58], [1.86, 4.37, 23.32], [3.74, 3.88, 23.47], [3.74, 12.14, 23.7], [3.75, 8.1, 6.65], [1.88, 10.33, 6.78], [0.0, 9.89, 7.03], [0.0, 11.88, 6.91], [3.75, 6.36, 7.3], [3.75, 9.79, 8.82], [3.75, 6.49, 9.09], [3.75, 9.94, 10.6], [1.88, 10.46, 10.8], [3.75, 6.34, 10.94], [0.0, 12.05, 11.16], [3.75, 8.17, 11.19], [0.0, 10.1, 12.89], [0.0, 6.23, 12.92], [0.0, 11.93, 13.13], [1.88, 7.81, 13.3], [3.75, 8.34, 13.5], [0.0, 11.77, 14.95], [0.0, 8.48, 15.29], [0.0, 11.92, 16.74], [0.0, 6.39, 16.95], [3.75, 8.32, 17.12], [1.88, 7.97, 17.33], [0.0, 10.15, 17.36], [3.76, 12.08, 19.02], [-0.0, 8.2, 19.08], [1.88, 7.85, 19.34], [1.88, 9.79, 19.43], [3.76, 10.31, 19.59], [1.89, 7.79, 21.18], [3.75, 10.45, 21.4], [1.86, 8.03, 23.0], [3.74, 8.55, 23.49], [3.75, 10.45, 23.14], [1.87, 10.16, 23.56], [1.85, 6.18, 23.61], [3.72, 11.2, 34.5], [3.73, 9.07, 31.7], [1.82, 10.02, 28.7], [3.67, 9.01, 25.91], [1.85, 2.12, 34.5], [1.85, 12.1, 31.7], [3.73, 0.84, 28.45], [1.87, 0.16, 25.18], [3.72, 5.15, 34.5], [3.73, 3.02, 31.7], [1.85, 3.84, 28.87], [3.73, 3.45, 25.87], [1.85, 8.18, 34.5], [1.85, 6.05, 31.7], [3.73, 6.94, 28.84], [1.86, 6.24, 25.95]], "largest_force_eV_per_A": 0.079}, "notes_on_the_results": {"warnings": ["The Fermi level has reached r²SCAN's own conduction band, whose carriers hold it back, so the barriers are less sure. The edges are read just behind the relaxed atoms."]}, "run_times": ["structure search with the learned potential PET-MAD and D3 (88 atoms): 282 s on 16 vCPUs (AMD EPYC).", "r²SCAN+rVV10 potentials and edges of a bulk crystal in our DFT code (12 atoms): 6 s on 16 vCPUs (AMD EPYC).", "HSE06 band edges of a bulk crystal in our DFT code (12 atoms): 10 s on 16 vCPUs (AMD EPYC).", "r²SCAN+rVV10 relaxation of a slab in our DFT code, 2 runs (72 to 88 atoms): 39 to 510 s each on 16 vCPUs (AMD EPYC).", "r²SCAN+rVV10 single point of a slab in our DFT code, 2 runs (72 to 88 atoms): 67 to 182 s each on 16 vCPUs (AMD EPYC).", "r²SCAN+rVV10 relaxation of a slab in our DFT code (16 atoms): 84 s on 16 vCPUs (AMD EPYC).", "r²SCAN+rVV10 single point of a slab in our DFT code (16 atoms): 112 s on 16 vCPUs (Intel Xeon)."]}